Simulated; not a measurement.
{"formula": "Fr3GeS3", "space_group": "C2/m", "property": "Bader charges", "method": {"name": "r²SCAN+rVV10, with Bader's analysis of the density", "program": "our DFT code", "known_error": "In our tests on over 100 crystals, our DFT code's and VASP's mean charges of an element differed by 0.01 e in the median, and by about 0.3 e at most, in perchlorates, where our DFT code's match a calculation with all the electrons."}, "notes": ["A Bader charge is not an oxidation state: in a salt it's usually smaller, and in an alloy it also counts how the atoms share the space.", "Our own script averages the atoms' charges, and gives any maximum of the density on a bond between two like atoms of a non-metal or metalloid to those atoms.", "The values leave out spin–orbit coupling.", "The remaining notes are on the crystal's structure and ground state.", "Nearly all the compounds of Fr from which the hull is built are copies of like elements' compounds, so a missing competing phase is likelier than usual.", "The gap in r²SCAN+rVV10 is typically 20 to 30% too narrow, by our tests."], "structure": {"cell": {"a": 9.44, "b": 13.577, "c": 8.731, "beta": 114.89}, "sites": [["Fr", "4e", 0.25, 0.25, 0], ["Fr", "4h", 0, 0.1722, 0.5], ["Fr", "4i", 0.27, 0, 0.3139], ["Ge", "4i", 0.3898, 0, 0.8521], ["S", "4i", 0.1553, 0, 0.8595], ["S", "8j", 0.0904, 0.3656, 0.2866]], "relaxed_in": "r²SCAN+rVV10", "starting_structure": "a guess, made by putting other elements into another crystal's structure, with its cell estimated from like compounds, by learned potentials and a fit to DFT's volumes"}, "values": {"mean_charges_e": {"Fr": 0.8, "Ge": 1.05, "S": -1.15}, "mean_basin_volumes_Å3": {"Fr": 42.8, "Ge": 15.5, "S": 36.0}}, "ground_state": {"method": "r²SCAN+rVV10", "program": "our DFT code", "energy_above_hull_meV_per_atom": 0, "magnetic_order": "none"}, "run_times": {"this_property": ["Our DFT code, r²SCAN+rVV10 single point with Bader charges (14 atoms, 84 k-points): 21 s on 16 vCPUs (Intel Xeon)."]}}